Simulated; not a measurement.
{"formula": "NiPd3Sb12", "space_group": "R-3", "property": "Bader charges", "method": {"name": "r²SCAN+rVV10, with Bader's analysis of the density", "program": "our DFT code", "known_error": "In our tests on over 100 crystals, our DFT code's and VASP's mean charges of an element differed by 0.01 e in the median, and by about 0.3 e at most, in perchlorates, where our DFT code's match a calculation with all the electrons."}, "notes": ["A Bader charge is not an oxidation state: in a salt it's usually smaller, and in an alloy it also counts how the atoms share the space.", "Our own script averages the atoms' charges, and gives any maximum of the density on a bond between two like atoms of a non-metal or metalloid to those atoms.", "Electrons between the atoms, as in an electride, count as an atom's unless the density has a maximum there.", "The values leave out spin–orbit coupling."], "values": {"mean_charges_e": {"Ni": -0.23, "Pd": -0.52, "Sb": 0.15}, "mean_basin_volumes_Å3": {"Ni": 14.2, "Pd": 20.2, "Sb": 27.9}}, "structure": {"cell": {"a": 13.256, "c": 8.141}, "sites": [["Ni", "3a", 0, 0, 0], ["Pd", "9e", 0.5, 0, 0], ["Sb", "18f", 0.0112, 0.1717, 0.8361], ["Sb", "18f", 0.0511, 0.6019, 0.2954]], "relaxed_in": "r²SCAN+rVV10", "starting_structure": "a guess, made by putting other elements into another crystal's structure, and relaxing or resizing it with learned potentials"}, "ground_state": {"method": "r²SCAN+rVV10", "program": "our DFT code", "energy_above_hull_meV_per_atom": 33, "magnetic_order": "none"}, "run_times": {"this_property": ["Our DFT code, r²SCAN+rVV10 single point with Bader charges (16 atoms, 6×6×6 k-mesh): 21 s on 16 vCPUs (AMD EPYC)."]}}